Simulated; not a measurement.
{"material": "Fm-3m Ir₂P(100) on R-3m MgB₉N(0001)", "family": "metals on semiconductors and insulators", "design": {"substrate": "MgB9N", "film": "Ir2P", "fit": 1}, "method": "One abrupt interface between two stoichiometric slabs in vacuum, at 0 K, with the film strained to the substrate. Indices are on the axes of each space group's standard setting. Each crystal was relaxed beforehand in r²SCAN+rVV10 in VASP. The learned potential PET-MAD ranked its faces and endings, and with D3 chose the arrangement, and but for magnetic metals and some other magnets set the film's thinning and inner displacements and each slab's far face, which DFT holds as they are. r²SCAN+rVV10 in our DFT code (PAW, 480 eV, dipole correction) relaxed up to 6 Å on each side of the interface, and the same atoms of each slab alone, for up to three pairs of endings. The values are those of the pair with the highest work of separation less the cost of its two cuts, which is the potential's less what the bare slabs gain in DFT. Band edges are those of the unstrained bulk crystals in HSE06, plus any spin–orbit shift from r²SCAN in VASP, lined up by the atoms' potentials in each slab's middle, and followed to the interface along any field there.", "check_against_measurements": {"summary": "The barriers were compared with published measurements on 249 pairs, whatever face was measured and with a pair's two barriers related by its measured gap, and were 0.45 eV off for electrons and 0.53 for holes (root mean square), with the largest misses on wide gaps. Their differences between two substrates under one metal beat predicting none, though for electrons only narrowly without the gaps of over 5 eV, but those between two metals on one substrate didn't: they were 0.44 eV off against 0.38, though 70% of those measured at 0.2 eV or more had the right sign. The works were compared with those of 62 pairs, mostly from liquid drops on ceramics or glass and then raised by 28% (the median by which the solid metals' calculated surface energies exceed their liquids' measured surface tensions), and were 0.76 J/m² too high on average, most of all on nitrides, SiC and diamond, and their differences were worse than predicting none (1.04 against 0.54 J/m²). The dipole is unchecked. Where two metals' barriers were calculated to differ by 0.65 eV or more, the measured difference was typically a third of that, so a ranking of metals is the calculation's, and may not hold in real contacts. The 25 electron barriers that were calculated at 0.6 eV or less, with 1.5 eV or more for holes, were 0.5 eV too low on average. About a fifth of the library was added after this comparison: most of its magnets, ordered alloys and semimetals, every crystal of over 24 atoms, and those with Pr, Nd or a noble gas. Eleven electron barriers with those metals, seven of them Cr's, were then 0.77 eV off, or 0.43 without Cr on BN, which was 2.2 eV too low. Three more were stopped unfinished.", "properties": {"electron barrier": {"bar": "missed, with an error in a change of substrate of 0.63 eV, against a bar of 0.40 and 1.31 for predicting no change", "least_change_taken_as_resolved": "0.65 eV"}, "hole barrier": {"bar": "missed, with an error in a change of substrate of 0.80 eV, against a bar of 0.40 and 1.71 for predicting no change", "least_change_taken_as_resolved": "0.8 eV"}}, "failed": {"a barrier's change between two metals on one substrate": "an error of 0.44 eV, against a bar of 0.40 and 0.38 for predicting no change", "work of separation": "an error in a change of 1.04 J/m², against a bar of 0.45 and 0.54 for predicting no change"}}, "known_limit": "Against measurements of liquid metals on crystals with a gap, this method's works of separation did worse than predicting no change. They are those of ideal, clean faces, and can be many times the measured ones, above all on diamond, SiC and nitrides. Our DFT code often warns that a k-mesh, which is shifted off Γ, lacks the crystal's symmetry. For 107 bulk crystals with that warning, the HSE06 gaps were within 0.1 eV of VASP's. Its effect on the slabs is untested.", "warnings": ["Nothing tests how far the two crystals would react in time, or whether this interface could be grown. Other faces, endings or oxygen contents can give very different values."], "caution": "Some of these results are doubtful; see the notes after them.", "substrate": {"formula": "MgB9N", "space_group": "R-3m", "lattice_lengths_A": [5.476, 5.476, 19.963], "face": "(0001)", "cells_in_the_ending": 1, "outer_planes_before_relaxing": "MgB₃, B₃ at 1.4 Å, N at 2.1 Å, B₃ at 2.4 Å", "on_the_relaxed_bare_face": "each element's outermost atom lies at a depth of 0.0 Å for B, 0.1 Å for Mg and 2.2 Å for N", "hse06_gap_eV": 2.35, "r2scan_rvv10_gap_without_spin_orbit_coupling_eV": 1.86, "spin_orbit_coupling_included": false, "bare_ionisation_energy_eV": 5.4, "bare_electron_affinity_eV": 3.05}, "film": {"formula": "Ir2P", "space_group": "Fm-3m", "lattice_lengths_A": [5.531, 5.531, 5.531], "face": "(100)", "cells_in_the_ending": 1, "outer_planes_before_relaxing": "Ir₂, P at 1.4 Å, Ir₂ at 2.8 Å", "on_the_relaxed_bare_face": "each element's outermost atom lies at a depth of 0.0 Å for Ir and 1.2 Å for P", "note": "The lattice lengths are the unstrained crystal's, and the bare levels the strained film's.", "bare_work_function_eV": 5.32}, "fit": "5 cells of Ir₂P(100) on 3 of MgB₉N(0001), with [001] along [1-210], in 77.9 Å² and 273 atoms; the film is strained by +2.9% and −1.0% in the plane and −0.1% along its normal", "values": {"electron_barrier_eV": 1.38, "hole_barrier_eV": 0.98, "work_of_separation_J_per_m2": 4.53, "shortest_distance_across_A": 2.04, "interface_dipole_eV": 0.9}, "standard_errors": {}, "definitions": {"electron_barrier_eV": "The substrate's conduction edge less the Fermi level.", "hole_barrier_eV": "The Fermi level less the substrate's valence edge.", "work_of_separation_J_per_m2": "The energy to part the interface into two relaxed slabs, with the film still strained.", "shortest_distance_across_A": "The shortest distance between an atom of the substrate and one of the film.", "interface_dipole_eV": "How far joining raises the film's levels against the substrate's, from where a common vacuum level puts them."}, "search": ["the learned potential PET-MAD, with D3's dispersion, relaxed 32 placings of 2 pairs of endings, and has a work of separation of 4.82 J/m² for this one", "MgB₉N ends, before relaxing and in one cell of its face, in MgB₃, B₃ at 1.4 Å, N at 2.1 Å, B₃ at 2.4 Å", "Ir₂P ends, before relaxing and in one cell of its face, in Ir₂, P at 1.4 Å, Ir₂ at 2.8 Å"], "other_endings": [], "bonding": "shortest distance across 2.04 Å (Ir–B, the film's atom first); contacts within 1.17 times their covalent radii and 0.7 Å of both atoms' shortest: Ir–B 23.1 per nm² at 2.04–2.55 Å, Ir–Mg 10.3 per nm² at 2.53–2.71 Å", "structure": {"cell_A": [[5.476, 0.0, 0.0], [-2.738, 14.227, 0.0], [0.0, 0.0, 46.08]], "symbols": "Mg B B B B B B N B B B B B B N B B B B B B Mg Mg B B B B B B N B B B B B B N B B B B B B Mg Mg B B B B B B N B B B B B B N B B B B B B Mg Mg B B B B B B N B B B B B B N B B B B B B Mg Mg B B B B B B N B B B B B B N B B B B B B Mg Mg B B B B B B N B B B B B B N B B B B B B Mg Mg B B B B B B N B B B B B B N B B B B B B Mg Mg B B B B B B N B B B B B B N B B B B B B Mg Mg B B B B B B N B B B B B B N B B B B B B Mg P Ir Ir P Ir Ir P Ir Ir P Ir Ir P Ir Ir P Ir Ir P Ir Ir P Ir Ir P Ir Ir P Ir Ir P Ir Ir P Ir Ir P Ir Ir P Ir Ir P Ir Ir P Ir Ir P Ir Ir P Ir Ir P Ir Ir P Ir Ir P Ir Ir P Ir Ir P Ir Ir P Ir Ir P Ir Ir", "substrate_atoms": 198, "positions_from_the_learned_potential_A": [[2.71, 4.75, 6.72], [3.55, 2.05, 6.82], [1.94, 2.05, 6.83], [2.74, 0.66, 6.83], [4.6, 2.66, 7.97], [0.87, 2.66, 7.97], [0.0, 4.17, 7.97], [2.74, 4.74, 8.79], [1.45, 4.0, 9.06], [4.03, 4.0, 9.06], [0.0, 1.49, 9.06], [4.02, 2.32, 9.67], [1.46, 2.32, 9.67], [2.74, 0.1, 9.67], [2.74, 1.58, 10.02], [0.88, 3.67, 10.72], [4.59, 3.67, 10.72], [0.0, 2.14, 10.72], [1.87, 4.24, 11.97], [3.61, 4.24, 11.97], [-0.0, 1.01, 11.97], [2.74, 1.58, 12.11], [-0.0, 3.16, 13.27], [0.87, 0.5, 13.41], [4.6, 0.5, 13.41], [2.74, 3.74, 13.41], [1.85, 1.07, 14.67], [3.62, 1.07, 14.67], [2.74, 2.6, 14.67], [-0.0, 3.16, 15.36], [4.19, 2.42, 15.7], [1.28, 2.42, 15.7], [-0.0, 4.64, 15.7], [1.28, 0.74, 16.34], [4.19, 0.74, 16.34], [2.74, 3.26, 16.34], [0.0, 0.0, 16.68], [3.62, 2.09, 17.37], [1.85, 2.09, 17.37], [2.74, 0.56, 17.37], [4.6, 2.66, 18.62], [0.87, 2.66, 18.62], [-0.0, 4.17, 18.62], [0.0, 0.0, 18.76], [2.74, 1.58, 19.93], [0.87, 3.66, 20.07], [4.6, 3.66, 20.07], [-0.0, 2.16, 20.07], [1.85, 4.24, 21.35], [3.61, 4.24, 21.34], [-0.0, 1.02, 21.32], [2.74, 1.59, 22.04], [1.45, 0.84, 22.38], [4.02, 0.84, 22.38], [2.73, 3.07, 22.41], [1.28, 3.91, 23.04], [4.18, 3.91, 23.04], [-0.01, 1.67, 23.01], [-0.01, 3.15, 23.25], [0.88, 0.49, 24.04], [4.58, 0.49, 24.05], [2.73, 3.67, 24.14], [1.71, 0.94, 25.45], [3.75, 0.95, 25.45], [2.73, 2.46, 25.44], [0.0, 3.53, 25.24], [-0.03, 9.5, 6.72], [0.81, 6.79, 6.82], [-0.8, 6.79, 6.83], [0.0, 5.4, 6.83], [1.87, 7.4, 7.97], [3.61, 7.4, 7.97], [2.74, 8.91, 7.97], [0.0, 9.48, 8.79], [-1.29, 8.74, 9.06], [1.29, 8.74, 9.06], [2.74, 6.23, 9.06], [1.28, 7.06, 9.67], [-1.28, 7.06, 9.67], [0.0, 4.84, 9.67], [0.0, 6.32, 10.02], [3.62, 8.41, 10.72], [1.86, 8.41, 10.72], [2.74, 6.89, 10.72], [-0.87, 8.98, 11.97], [0.87, 8.98, 11.97], [2.74, 5.75, 11.97], [0.0, 6.32, 12.11], [2.74, 7.9, 13.27], [3.61, 5.25, 13.41], [1.87, 5.25, 13.41], [-0.0, 8.48, 13.41], [-0.89, 5.81, 14.67], [0.89, 5.81, 14.67], [-0.0, 7.35, 14.67], [2.74, 7.9, 15.36], [1.45, 7.16, 15.7], [4.02, 7.16, 15.7], [2.74, 9.39, 15.7], [4.02, 5.48, 16.34], [1.45, 5.48, 16.34], [0.0, 8.0, 16.34], [2.74, 4.74, 16.68], [0.89, 6.83, 17.37], [-0.89, 6.83, 17.37], [-0.0, 5.3, 17.37], [1.87, 7.4, 18.62], [3.61, 7.4, 18.62], [2.74, 8.91, 18.62], [2.74, 4.74, 18.76], [-0.0, 6.32, 19.93], [3.61, 8.41, 20.07], [1.87, 8.41, 20.07], [2.74, 6.9, 20.07], [-0.88, 8.98, 21.28], [0.87, 8.98, 21.27], [2.73, 5.76, 21.34], [-0.0, 6.32, 22.04], [4.18, 5.59, 22.41], [1.28, 5.58, 22.41], [-0.0, 7.81, 22.34], [-1.45, 8.65, 22.92], [1.44, 8.65, 22.92], [2.73, 6.42, 23.02], [2.73, 7.92, 23.17], [3.62, 5.28, 24.14], [1.84, 5.28, 24.14], [-0.0, 8.49, 24.01], [-0.95, 6.06, 25.5], [0.95, 6.06, 25.49], [-0.01, 7.51, 25.4], [2.73, 8.38, 25.12], [5.45, 0.01, 6.72], [-1.93, 11.54, 6.82], [1.94, 11.54, 6.83], [2.74, 10.14, 6.83], [-0.87, 12.14, 7.97], [0.87, 12.14, 7.97], [0.0, 13.65, 7.97], [-2.74, 14.23, 8.79], [1.45, 13.48, 9.06], [-1.45, 13.48, 9.06], [0.0, 10.97, 9.06], [-1.45, 11.81, 9.67], [1.46, 11.81, 9.67], [2.74, 9.58, 9.67], [2.74, 11.07, 10.02], [0.88, 13.16, 10.72], [-0.88, 13.16, 10.72], [0.0, 11.63, 10.72], [1.87, 13.72, 11.97], [-1.87, 13.72, 11.97], [-0.0, 10.49, 11.97], [2.74, 11.07, 12.11], [-0.0, 12.65, 13.27], [0.87, 9.99, 13.41], [-0.87, 9.99, 13.41], [2.74, 13.22, 13.41], [1.85, 10.55, 14.67], [-1.85, 10.55, 14.67], [2.74, 12.09, 14.67], [-0.0, 12.65, 15.36], [-1.28, 11.91, 15.7], [1.28, 11.91, 15.7], [-0.0, 14.13, 15.7], [1.28, 10.23, 16.34], [-1.28, 10.23, 16.34], [2.74, 12.74, 16.34], [0.0, 9.48, 16.68], [-1.85, 11.58, 17.37], [1.85, 11.58, 17.37], [2.74, 10.04, 17.37], [-0.87, 12.14, 18.62], [0.87, 12.14, 18.62], [-0.0, 13.65, 18.62], [0.0, 9.48, 18.76], [2.74, 11.07, 19.93], [0.87, 13.15, 20.07], [-0.87, 13.15, 20.07], [-0.0, 11.64, 20.07], [1.86, 13.72, 21.32], [-1.86, 13.72, 21.32], [-0.0, 10.49, 21.26], [2.74, 11.07, 21.98], [1.45, 10.33, 22.3], [-1.46, 10.33, 22.3], [2.74, 12.54, 22.36], [1.29, 13.38, 22.99], [-1.29, 13.38, 22.99], [-0.0, 11.17, 22.91], [-0.0, 12.64, 23.21], [0.89, 10.03, 23.97], [-0.89, 10.03, 23.97], [2.74, 13.17, 24.06], [1.89, 10.62, 25.19], [-1.9, 10.61, 25.19], [2.74, 12.2, 25.58], [-0.01, 12.43, 25.24], [2.75, 6.53, 39.36], [-1.36, 7.95, 38.13], [4.12, 5.1, 38.13], [2.75, 3.68, 36.75], [4.11, 5.1, 35.38], [1.38, 5.1, 35.38], [2.74, 6.53, 34.01], [1.38, 5.1, 32.63], [4.11, 5.1, 32.63], [2.74, 3.68, 31.26], [4.12, 5.11, 29.9], [-1.35, 7.97, 29.88], [2.74, 6.54, 28.57], [1.43, 4.96, 27.19], [4.03, 4.97, 27.19], [2.75, 12.22, 39.36], [-1.36, 13.64, 38.13], [-1.36, 10.79, 38.13], [2.75, 9.37, 36.75], [-1.36, 10.79, 35.38], [1.38, 10.79, 35.38], [2.74, 12.22, 34.01], [1.38, 10.8, 32.63], [-1.36, 10.8, 32.63], [2.74, 9.37, 31.25], [-1.35, 10.76, 29.89], [-1.35, 13.64, 29.88], [2.75, 12.19, 28.6], [1.34, 11.02, 27.12], [-1.34, 10.98, 27.12], [0.01, 9.37, 39.36], [1.38, 10.79, 38.13], [1.38, 7.95, 38.13], [0.01, 6.53, 36.75], [1.38, 7.95, 35.38], [-1.36, 7.95, 35.38], [0.01, 9.37, 34.01], [-1.36, 7.95, 32.63], [1.38, 7.95, 32.63], [0.01, 6.55, 31.26], [1.36, 7.97, 29.88], [1.36, 10.76, 29.88], [0.01, 9.33, 28.36], [-1.33, 7.74, 27.12], [1.33, 7.73, 27.12], [0.01, 3.68, 39.36], [1.38, 5.1, 38.13], [1.38, 2.26, 38.13], [0.01, 0.84, 36.75], [1.38, 2.26, 35.38], [4.11, 2.26, 35.38], [0.01, 3.68, 34.01], [4.11, 2.26, 32.63], [1.38, 2.26, 32.63], [0.01, 0.84, 31.26], [1.38, 2.25, 29.89], [1.37, 5.11, 29.9], [-0.0, 3.64, 28.52], [4.08, 2.26, 27.12], [1.38, 2.25, 27.12], [2.75, 0.83, 39.36], [4.12, 2.26, 38.13], [1.38, 13.64, 38.13], [0.01, 12.22, 36.75], [1.38, 13.64, 35.38], [-1.36, 13.64, 35.38], [2.74, 0.84, 34.01], [-1.36, 13.64, 32.63], [1.38, 13.64, 32.63], [0.01, 12.21, 31.25], [1.37, 13.64, 29.88], [4.11, 2.25, 29.89], [2.74, 0.83, 28.5], [-1.41, 13.73, 27.08], [1.38, 13.75, 27.07]], "relaxed_positions_A": [[2.71, 4.75, 6.72], [3.55, 2.05, 6.82], [1.94, 2.05, 6.83], [2.74, 0.66, 6.83], [4.6, 2.66, 7.97], [0.87, 2.66, 7.97], [0.0, 4.17, 7.97], [2.74, 4.74, 8.79], [1.45, 4.0, 9.06], [4.03, 4.0, 9.06], [0.0, 1.49, 9.06], [4.02, 2.32, 9.67], [1.46, 2.32, 9.67], [2.74, 0.1, 9.67], [2.74, 1.58, 10.02], [0.88, 3.67, 10.72], [4.59, 3.67, 10.72], [0.0, 2.14, 10.72], [1.87, 4.24, 11.97], [3.61, 4.24, 11.97], [0.0, 1.01, 11.97], [2.74, 1.58, 12.11], [0.0, 3.16, 13.27], [0.87, 0.5, 13.41], [4.6, 0.5, 13.41], [2.74, 3.74, 13.41], [1.85, 1.07, 14.67], [3.62, 1.07, 14.67], [2.74, 2.6, 14.67], [0.0, 3.16, 15.36], [4.19, 2.42, 15.7], [1.28, 2.42, 15.7], [0.0, 4.64, 15.7], [1.28, 0.74, 16.34], [4.19, 0.74, 16.34], [2.74, 3.26, 16.34], [0.0, 0.0, 16.68], [3.62, 2.09, 17.37], [1.85, 2.09, 17.37], [2.74, 0.56, 17.37], [4.6, 2.66, 18.62], [0.87, 2.66, 18.62], [0.0, 4.17, 18.62], [0.0, 0.0, 18.76], [2.74, 1.58, 19.93], [0.87, 3.66, 20.07], [4.6, 3.66, 20.07], [0.0, 2.16, 20.07], [1.86, 4.23, 21.35], [3.62, 4.23, 21.35], [-0.0, 1.02, 21.33], [2.74, 1.58, 22.04], [1.45, 0.83, 22.38], [4.02, 0.83, 22.38], [2.74, 3.06, 22.4], [1.29, 3.9, 23.02], [4.19, 3.9, 23.02], [-0.0, 1.67, 23.01], [0.0, 3.15, 23.26], [0.88, 0.49, 24.06], [4.59, 0.49, 24.06], [2.74, 3.67, 24.12], [1.8, 0.97, 25.44], [3.67, 0.97, 25.44], [2.74, 2.49, 25.45], [0.0, 3.51, 25.22], [-0.03, 9.5, 6.72], [0.81, 6.79, 6.82], [-0.8, 6.79, 6.83], [0.0, 5.4, 6.83], [1.87, 7.4, 7.97], [3.61, 7.4, 7.97], [2.74, 8.91, 7.97], [0.0, 9.48, 8.79], [-1.29, 8.74, 9.06], [1.29, 8.74, 9.06], [2.74, 6.23, 9.06], [1.28, 7.06, 9.67], [-1.28, 7.06, 9.67], [0.0, 4.84, 9.67], [0.0, 6.32, 10.02], [3.62, 8.41, 10.72], [1.86, 8.41, 10.72], [2.74, 6.89, 10.72], [-0.87, 8.98, 11.97], [0.87, 8.98, 11.97], [2.74, 5.75, 11.97], [0.0, 6.32, 12.11], [2.74, 7.9, 13.27], [3.61, 5.25, 13.41], [1.87, 5.25, 13.41], [0.0, 8.48, 13.41], [-0.89, 5.81, 14.67], [0.89, 5.81, 14.67], [0.0, 7.35, 14.67], [2.74, 7.9, 15.36], [1.45, 7.16, 15.7], [4.02, 7.16, 15.7], [2.74, 9.39, 15.7], [4.02, 5.48, 16.34], [1.45, 5.48, 16.34], [0.0, 8.0, 16.34], [2.74, 4.74, 16.68], [0.89, 6.83, 17.37], [-0.89, 6.83, 17.37], [0.0, 5.3, 17.37], [1.87, 7.4, 18.62], [3.61, 7.4, 18.62], [2.74, 8.91, 18.62], [2.74, 4.74, 18.76], [0.0, 6.32, 19.93], [3.61, 8.41, 20.07], [1.87, 8.41, 20.07], [2.74, 6.9, 20.07], [-0.87, 8.97, 21.28], [0.87, 8.97, 21.28], [2.74, 5.76, 21.34], [0.0, 6.32, 22.03], [4.2, 5.58, 22.39], [1.28, 5.58, 22.39], [-0.0, 7.81, 22.33], [-1.45, 8.65, 22.92], [1.45, 8.65, 22.92], [2.74, 6.43, 23.02], [2.74, 7.92, 23.2], [3.63, 5.28, 24.12], [1.84, 5.28, 24.12], [-0.0, 8.49, 23.99], [-0.94, 6.07, 25.48], [0.95, 6.07, 25.47], [0.0, 7.52, 25.4], [2.75, 8.42, 25.13], [5.45, 0.01, 6.72], [-1.93, 11.54, 6.82], [1.94, 11.54, 6.83], [2.74, 10.14, 6.83], [-0.87, 12.14, 7.97], [0.87, 12.14, 7.97], [0.0, 13.65, 7.97], [-2.74, 14.23, 8.79], [1.45, 13.48, 9.06], [-1.45, 13.48, 9.06], [0.0, 10.97, 9.06], [-1.45, 11.81, 9.67], [1.46, 11.81, 9.67], [2.74, 9.58, 9.67], [2.74, 11.07, 10.02], [0.88, 13.16, 10.72], [-0.88, 13.16, 10.72], [0.0, 11.63, 10.72], [1.87, 13.72, 11.97], [-1.87, 13.72, 11.97], [0.0, 10.49, 11.97], [2.74, 11.07, 12.11], [0.0, 12.65, 13.27], [0.87, 9.99, 13.41], [-0.87, 9.99, 13.41], [2.74, 13.22, 13.41], [1.85, 10.55, 14.67], [-1.85, 10.55, 14.67], [2.74, 12.09, 14.67], [0.0, 12.65, 15.36], [-1.28, 11.91, 15.7], [1.28, 11.91, 15.7], [0.0, 14.13, 15.7], [1.28, 10.23, 16.34], [-1.28, 10.23, 16.34], [2.74, 12.74, 16.34], [0.0, 9.48, 16.68], [-1.85, 11.58, 17.37], [1.85, 11.58, 17.37], [2.74, 10.04, 17.37], [-0.87, 12.14, 18.62], [0.87, 12.14, 18.62], [0.0, 13.65, 18.62], [0.0, 9.48, 18.76], [2.74, 11.07, 19.93], [0.87, 13.15, 20.07], [-0.87, 13.15, 20.07], [0.0, 11.64, 20.07], [1.86, 13.72, 21.32], [-1.86, 13.72, 21.32], [-0.0, 10.5, 21.28], [2.74, 11.06, 21.98], [1.45, 10.32, 22.3], [-1.46, 10.32, 22.3], [2.74, 12.54, 22.35], [1.29, 13.37, 22.99], [-1.29, 13.38, 22.99], [-0.0, 11.17, 22.93], [-0.0, 12.63, 23.24], [0.89, 10.01, 23.96], [-0.89, 10.01, 23.96], [2.74, 13.17, 24.06], [1.87, 10.65, 25.19], [-1.88, 10.66, 25.18], [2.74, 12.17, 25.59], [-0.0, 12.48, 25.26], [2.74, 6.48, 39.36], [-1.37, 7.9, 38.14], [4.11, 5.06, 38.14], [2.74, 3.64, 36.75], [4.1, 5.06, 35.38], [1.37, 5.06, 35.38], [2.73, 6.48, 34.02], [1.37, 5.06, 32.64], [4.1, 5.06, 32.64], [2.74, 3.63, 31.26], [4.1, 5.08, 29.9], [-1.37, 7.93, 29.87], [2.73, 6.49, 28.55], [1.41, 4.98, 27.17], [4.05, 4.96, 27.16], [2.74, 12.17, 39.36], [-1.37, 13.6, 38.14], [-1.37, 10.75, 38.14], [2.74, 9.33, 36.75], [-1.37, 10.75, 35.38], [1.37, 10.75, 35.38], [2.73, 12.17, 34.02], [1.37, 10.75, 32.64], [-1.37, 10.75, 32.64], [2.73, 9.32, 31.26], [-1.36, 10.72, 29.88], [-1.36, 13.6, 29.87], [2.74, 12.15, 28.65], [1.34, 11.05, 27.12], [-1.35, 11.05, 27.11], [-0.0, 9.33, 39.36], [1.37, 10.75, 38.14], [1.37, 7.9, 38.14], [-0.0, 6.48, 36.75], [1.37, 7.9, 35.38], [-1.37, 7.9, 35.38], [-0.0, 9.33, 34.02], [-1.37, 7.91, 32.64], [1.37, 7.91, 32.64], [-0.0, 6.52, 31.26], [1.36, 7.94, 29.86], [1.35, 10.72, 29.89], [-0.01, 9.35, 28.37], [-1.32, 7.71, 27.12], [1.33, 7.73, 27.11], [-0.0, 3.64, 39.36], [1.37, 5.06, 38.14], [1.37, 2.21, 38.14], [-0.0, 0.79, 36.75], [1.37, 2.21, 35.38], [4.1, 2.21, 35.38], [-0.0, 3.64, 34.02], [4.1, 2.22, 32.64], [1.37, 2.22, 32.64], [-0.0, 0.79, 31.26], [1.37, 2.21, 29.89], [1.36, 5.09, 29.91], [-0.0, 3.66, 28.57], [4.11, 2.28, 27.13], [1.37, 2.3, 27.13], [2.74, 0.79, 39.36], [4.11, 2.21, 38.14], [1.37, 13.6, 38.14], [-0.0, 12.17, 36.75], [1.37, 13.6, 35.38], [-1.37, 13.59, 35.38], [2.73, 0.79, 34.02], [-1.37, 13.6, 32.64], [1.37, 13.6, 32.64], [-0.0, 12.16, 31.26], [1.36, 13.6, 29.86], [4.1, 2.21, 29.89], [2.74, 0.81, 28.47], [-1.43, 13.79, 27.06], [1.44, 13.78, 27.06]], "largest_force_eV_per_A": 0.063}, "notes_on_the_results": {"warnings": ["The slab of MgB₉N carries a field, by which its levels are put 0.17 eV lower at the interface than in its middle. The values are less sure for that.", "Alone, the slab of MgB₉N has states deep in its gap, as a face that isn't fully reconstructed does. Its bare levels, the dipole and the work may therefore be far from a real surface's, and so may the line-up where the crystals hardly bond."]}, "run_times": ["structure search with the learned potential PET-MAD and D3 (273 atoms): 665 s on 16 vCPUs (AMD EPYC).", "r²SCAN+rVV10 potentials and edges of a bulk crystal in our DFT code (22 atoms): 4 s on 16 vCPUs (AMD EPYC).", "HSE06 band edges of a bulk crystal in our DFT code (22 atoms): 10 s on 16 vCPUs (Intel Xeon).", "r²SCAN+rVV10 relaxation of a slab in our DFT code, 3 runs (75 to 273 atoms): 411 to 1,198 s each on 16 vCPUs (Intel Xeon).", "r²SCAN+rVV10 single point of a slab in our DFT code, 3 runs (75 to 273 atoms): 78 to 643 s each on 16 vCPUs (Intel Xeon)."]}